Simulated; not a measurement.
{"formula": "La10In3Te3", "space_group": "P-62m", "property": "orbital make-up of the electronic states", "method": {"name": "r²SCAN, with Löwdin's projections of the states", "program": "our DFT code", "known_error": "In our tests on 61 crystals, our DFT code and VASP agreed within 0.05 eV on a centre and 1 point on a share nine times in ten, but another choice of orbitals often changes a share by 10 to 60% of itself, and typically moves a centre by 0.1 eV, or by 0.3 for an early metal's d and 0.7 for a metal's p."}, "notes": ["Our DFT code projects the states on free atoms' orbitals, made orthogonal by Löwdin's method, and our own script averages over energy, so counts and shares are approximate.", "A shell's centre is the mean energy of the middle 80% of its filled states, over all its element's atoms, and its marks are the means around their 10% and 90% points. Its count includes its share of the bonds, so a formally empty shell has one too.", "Energies are from the Fermi level, and states are counted down to −12 eV, or −17 for La 5d, In 5s, In 5p, Te 5s and Te 5p. A shell may have gaps between its marks, so its centre is a mean and needn't be a level. Weight in a distant band can pull a mark far out, and the centre too.", "Densities of states are of both spins, and are converged to about 5%, except beside narrow peaks and in dips. Those at the Fermi level are averaged over about 0.1 eV, so beside a steep edge they take in its tail.", "The rest of the states lies in shells that aren't named, such as most elements' outer s, or in no orbital, as between the atoms. Most metals' empty p shells aren't projected on, so their neighbours' counts and shares take in part of that weight.", "The d shell of La is wide enough to take in part of the neighbours' states, so its weight in the filled states and at the Fermi level can be too high.", "The f shell of La is empty in the free atom, so its count is mixed in from other states, and its weight in the filled states and at the Fermi level depends much on the projection.", "These states are calculated without spin–orbit coupling, which would split In 5p and Te 5p."], "caution": "The crystal's structure or ground state is in some doubt; see the notes after the results.", "values": {"filled_shells": {"La 5d": {"electrons_per_atom": 2.2, "centre_eV": -1.47, "lower_mark_eV": -5.1, "upper_mark_eV": -0.2}, "La 4f": {"electrons_per_atom": 0.1, "centre_eV": -1.2, "lower_mark_eV": -4.0, "upper_mark_eV": -0.2}, "In 5s": {"electrons_per_atom": 1.2, "centre_eV": -5.14, "lower_mark_eV": -5.6, "upper_mark_eV": -3.6}, "In 5p": {"electrons_per_atom": 2.3, "centre_eV": -0.96, "lower_mark_eV": -2.3, "upper_mark_eV": -0.2}, "Te 5s": {"electrons_per_atom": 1.6, "centre_eV": -12.05, "lower_mark_eV": -12.2, "upper_mark_eV": -11.7}, "Te 5p": {"electrons_per_atom": 4.2, "centre_eV": -3.9, "lower_mark_eV": -4.5, "upper_mark_eV": -3.0}}, "states_at_the_fermi_level_per_eV_per_atom": 0.82, "mean_states_per_eV_per_atom_in_ranges_from_the_fermi_level": {"−1.5 to 0 eV": 1.03, "−0.3 to 0 eV": 1.06, "0 to 0.3 eV": 1.01, "0 to 1.5 eV": 1.27}, "shares_at_the_fermi_level_percent": {"La 5d": 71, "In 5p": 13, "La 4f": 7, "Te 5p": 1, "the rest": 8}, "states_at_the_fermi_level_per_eV_per_atom_of_its_element": {"La 5d": 0.94, "La 4f": 0.087, "In 5s": 0.012, "In 5p": 0.56, "Te 5s": 0.011, "Te 5p": 0.053}}, "structure": {"cell": {"a": 9.593, "c": 6.784}, "sites": [["La", "3f", 0.2517, 0, 0], ["La", "3g", 0.7509, 0, 0.5], ["La", "4h", "1/3", "2/3", 0.2594], ["In", "3f", 0.6127, 0, 0], ["Te", "3g", 0.3822, 0, 0.5]], "relaxed_in": "r²SCAN", "starting_structure": "a guess, made by putting other elements into a known structure and scaling its cell"}, "ground_state": {"method": "r²SCAN", "program": "our DFT code", "energy_above_hull_meV_per_atom": 58, "magnetic_order": "ferromagnetic"}, "notes_on_the_results": {"notes": ["Within 1.5 eV of the Fermi level the density of states, per eV and atom and averaged over about 0.1 eV, is highest (3.29) at the upper end of that range. Within 1.5 eV of the Fermi level it is lowest (0.66) at the lower end of that range.", "The remaining notes are on the crystal's structure and ground state.", "DFT often gives a metal weak moments that the real one lacks, so this one's may not be real.", "In its magnetic order, a distortion shifts atoms by up to 0.03 Å, which is averaged out in the structure that is given."]}, "run_times": {"this_property": ["Our DFT code, r²SCAN single point with density of states (16 atoms, 150 k-points, 640-point k-mesh for the density of states, spin-polarised): 5.3 min on 16 vCPUs (Intel Xeon)."]}}